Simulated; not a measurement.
{"material": "I4₁/a CaWO₄(001) on P-3m1 Ag₂BaS₂(0001)", "family": "junctions of semiconductors and insulators", "design": {"substrate": "Ag2BaS2", "film": "CaWO4", "fit": 1}, "method": "One abrupt interface between two stoichiometric slabs in vacuum, at 0 K, with the film strained to the substrate. Indices are on the axes of each space group's standard setting. Each crystal was relaxed beforehand in r²SCAN+rVV10 in VASP. The learned potential PET-MAD ranked its faces and endings, and with D3 chose the arrangement, and but for magnetic metals and some other magnets set the film's thinning and inner displacements and each slab's far face, which DFT holds as they are. r²SCAN+rVV10 in our DFT code (PAW, 480 eV, dipole correction) relaxed up to 6 Å on each side of the interface, and the same atoms of each slab alone, for up to three pairs of endings. The values are those of the pair with the highest work of separation less the cost of its two cuts, which is the potential's less what the bare slabs gain in DFT. Band edges are those of the unstrained bulk crystals in HSE06, plus any spin–orbit shift from r²SCAN in VASP, lined up by the atoms' potentials in each slab's middle, and followed to the interface along any field there.", "check_against_measurements": {"summary": "The valence offsets were compared with published measurements on 103 pairs, whatever face was measured, and the conduction offsets on 40, many of them derived from measured gaps. They were 0.91 and 0.93 eV off (root mean square). Half of the valence offsets were within 0.38 eV, but 19 missed by over 1 eV, and the worst by 3.9 eV. Sorted afterwards, those with a face that is said to be made neutral by a partly filled plane, or with a warning of a field, did no better than predicting no change, and those with a gap of over 6 eV were about 1.2 eV off. The work and the dipole are unchecked. About a fifth of the library was added after this comparison: most of its magnets, ordered alloys and semimetals, every crystal of over 24 atoms, and those with Pr, Nd or a noble gas.", "properties": {"valence offset": {"bar": "missed, with a mean error in a change of 0.92 eV, against a bar of 0.35 and 1.76 for predicting no change", "least_change_taken_as_resolved": "0.95 eV"}, "conduction offset": {"bar": "missed, with a mean error in a change of 0.70 eV, against a bar of 0.35 and 1.42 for predicting no change", "least_change_taken_as_resolved": "0.95 eV"}}}, "known_limit": "Our DFT code often warns that a k-mesh, which is shifted off Γ, lacks the crystal's symmetry. For 107 bulk crystals with that warning, the HSE06 gaps were within 0.1 eV of VASP's. Its effect on the slabs is untested.", "warnings": ["Nothing tests how far the two crystals would react in time, or whether this interface could be grown. Other faces, endings or oxygen contents can give very different values."], "substrate": {"formula": "Ag2BaS2", "space_group": "P-3m1", "lattice_lengths_A": [4.353, 4.353, 7.203], "face": "(0001)", "cells_in_the_ending": 1, "outer_planes_before_relaxing": "Ag, S at 0.9 Å, Ba at 2.7 Å", "on_the_relaxed_bare_face": "each element's outermost atom lies at a depth of 0.0 Å for Ag, 0.5 Å for S and 2.4 Å for Ba", "hse06_gap_eV": 1.99, "r2scan_rvv10_gap_without_spin_orbit_coupling_eV": 1.36, "spin_orbit_coupling_included": true, "bare_ionisation_energy_eV": 5.6, "bare_electron_affinity_eV": 3.61}, "film": {"formula": "CaWO4", "space_group": "I4_1/a", "lattice_lengths_A": [5.222, 5.222, 11.258], "face": "(001)", "cells_in_the_ending": 1, "outer_planes_before_relaxing": "O₂, CaW at 1.0 Å, O₂ at 2.0 Å, O₂ at 2.8 Å", "on_the_relaxed_bare_face": "each element's outermost atom lies at a depth of 0.0 Å for O, 1.0 Å for W and 1.0 Å for Ca", "note": "The lattice lengths are the unstrained crystal's, and the bare levels the strained film's.", "hse06_gap_eV": 5.58, "r2scan_rvv10_gap_without_spin_orbit_coupling_eV": 4.54, "spin_orbit_coupling_included": true, "bare_ionisation_energy_eV": 8.61, "bare_electron_affinity_eV": 3.03}, "fit": "3 cells of CaWO₄(001) on 5 of Ag₂BaS₂(0001), with [110] along [1-100], in 82.0 Å² and 226 atoms; the film is strained by +2.1% and −1.8% in the plane and +0.0% along its normal", "values": {"valence_offset_eV": -3.16, "conduction_offset_eV": 0.43, "work_of_separation_J_per_m2": 0.52, "shortest_distance_across_A": 2.36, "interface_dipole_eV": -0.15, "alignment": "straddling (type I), with the lower conduction edge in Ag₂BaS₂ and the higher valence edge in Ag₂BaS₂"}, "standard_errors": {}, "definitions": {"valence_offset_eV": "The film's valence edge less the substrate's.", "conduction_offset_eV": "The film's conduction edge less the substrate's.", "work_of_separation_J_per_m2": "The energy to part the interface into two relaxed slabs, with the film still strained.", "shortest_distance_across_A": "The shortest distance between an atom of the substrate and one of the film.", "interface_dipole_eV": "How far joining raises the film's levels against the substrate's, from where a common vacuum level puts them."}, "search": ["the learned potential PET-MAD, with D3's dispersion, relaxed 32 placings, and has a work of separation of 0.55 J/m² for this one", "Ag₂BaS₂ ends, before relaxing and in one cell of its face, in Ag, S at 0.9 Å, Ba at 2.7 Å", "CaWO₄ ends, before relaxing and in one cell of its face, in O₂, CaW at 1.0 Å, O₂ at 2.0 Å, O₂ at 2.8 Å"], "other_endings": [], "bonding": "shortest distance across 2.36 Å (O–Ag, the film's atom first); contacts within 1.17 times their covalent radii and 0.7 Å of both atoms' shortest: O–Ag 2.4 per nm² at 2.36–2.44 Å", "structure": {"cell_A": [[0.0, 7.539, 0.0], [-10.882, -3.769, 0.0], [0.0, 0.0, 61.44]], "symbols": "Ag S Ba S Ag Ag S Ba S Ag Ag S Ba S Ag Ag S Ba S Ag Ag S Ba S Ag Ag S Ba S Ag Ag S Ba S Ag Ag S Ba S Ag Ag S Ba S Ag Ag S Ba S Ag Ag S Ba S Ag Ag S Ba S Ag Ag S Ba S Ag Ag S Ba S Ag Ag S Ba S Ag Ag S Ba S Ag Ag S Ba S Ag Ag S Ba S Ag Ag S Ba S Ag Ag S Ba S Ag O O Ca W O O O O Ca W O O O O Ca W O O O O Ca W O O O O Ca W O O O O Ca W O O O O Ca W O O O O Ca W O O O O Ca W O O O O Ca W O O O O Ca W O O O O Ca W O O O O Ca W O O O O Ca W O O O O Ca W O O O O Ca W O O O O Ca W O O O O Ca W O O O O Ca W O O O O Ca W O O O O Ca W O O", "substrate_atoms": 100, "positions_from_the_learned_potential_A": [[-6.53, 1.26, 6.98], [-8.7, 2.51, 7.45], [-8.7, 0.0, 9.38], [-6.53, 1.26, 11.22], [-8.71, 2.51, 12.11], [-6.53, 1.26, 13.89], [-8.71, 2.51, 14.75], [-8.71, 0.0, 16.6], [-6.53, 1.26, 18.44], [-8.71, 2.51, 19.31], [-6.53, 1.26, 21.09], [-8.71, 2.51, 21.96], [-8.71, 0.0, 23.8], [-6.53, 1.26, 25.64], [-8.71, 2.51, 26.51], [-6.53, 1.26, 28.29], [-8.72, 2.54, 29.14], [-8.73, 0.02, 30.98], [-6.55, 1.25, 32.72], [-8.62, 2.55, 33.44], [-2.17, 1.26, 6.98], [-4.35, 2.51, 7.45], [-4.35, 0.0, 9.38], [-2.17, 1.26, 11.22], [-4.35, 2.51, 12.11], [-2.18, 1.26, 13.89], [-4.35, 2.51, 14.75], [-4.35, 0.0, 16.6], [-2.18, 1.26, 18.44], [-4.35, 2.51, 19.31], [-2.18, 1.26, 21.09], [-4.35, 2.51, 21.96], [-4.35, 0.0, 23.8], [-2.18, 1.26, 25.64], [-4.35, 2.51, 26.51], [-2.18, 1.26, 28.29], [-4.32, 2.5, 29.16], [-4.33, -0.02, 31.04], [-2.19, 1.24, 33.07], [-4.42, 2.48, 33.54], [-4.35, 5.02, 6.98], [-6.53, -1.26, 7.45], [-6.53, 3.77, 9.38], [-4.35, 5.02, 11.22], [-6.53, -1.26, 12.11], [-4.35, 5.03, 13.89], [-6.53, -1.26, 14.75], [-6.53, 3.77, 16.6], [-4.35, 5.03, 18.44], [-6.53, -1.26, 19.31], [-4.35, 5.03, 21.09], [-6.53, -1.26, 21.96], [-6.53, 3.77, 23.8], [-4.35, 5.03, 25.64], [-6.53, -1.26, 26.51], [-4.35, 5.03, 28.29], [-6.51, -1.24, 29.13], [-6.51, 3.79, 30.97], [-4.39, 4.98, 32.95], [-6.56, -1.22, 33.46], [-8.7, -2.51, 6.98], [-10.88, -1.26, 7.45], [-10.88, 3.77, 9.38], [-8.7, -2.51, 11.22], [0.0, 2.51, 12.11], [-8.71, -2.51, 13.89], [0.0, 2.51, 14.75], [0.0, 0.0, 16.6], [-8.71, -2.51, 18.44], [0.0, 2.51, 19.31], [-8.71, -2.51, 21.09], [0.0, 2.51, 21.96], [0.0, 0.0, 23.8], [-8.71, -2.51, 25.64], [0.0, 2.51, 26.51], [-8.71, -2.51, 28.29], [-0.03, 2.5, 29.15], [-0.01, 0.0, 31.07], [-8.67, -2.48, 32.75], [-10.87, -1.25, 33.55], [-10.88, 1.26, 6.98], [-2.17, 6.28, 7.45], [-2.17, 3.77, 9.38], [-10.88, 1.26, 11.22], [-2.18, 6.28, 12.11], [0.0, 5.03, 13.89], [-2.18, 6.28, 14.75], [-2.18, 3.77, 16.6], [0.0, 5.03, 18.44], [-2.18, 6.28, 19.31], [0.0, 5.03, 21.09], [-2.18, 6.28, 21.96], [-2.18, 3.77, 23.8], [0.0, 5.03, 25.64], [-2.18, 6.28, 26.51], [0.0, 5.03, 28.29], [-2.17, 6.25, 29.17], [-2.17, 3.74, 31.11], [-10.83, 1.26, 32.96], [-2.18, 6.23, 33.43], [-10.82, 0.83, 54.46], [-4.32, 4.92, 54.46], [-2.12, 4.75, 53.45], [-2.13, 0.99, 53.46], [-1.9, -0.6, 52.58], [-2.35, 2.57, 52.58], [-0.58, 4.42, 51.68], [-3.66, 5.1, 51.68], [-3.93, 2.87, 50.73], [-0.3, 2.87, 50.8], [-2.51, -0.56, 49.77], [-1.71, 2.54, 49.77], [-3.51, 4.4, 48.86], [-0.71, 5.11, 48.86], [-2.11, 0.99, 47.9], [-2.11, 4.76, 47.82], [-1.83, 3.25, 46.88], [-2.4, 6.28, 46.88], [-4.21, 4.39, 46.09], [-0.02, 5.13, 46.09], [-0.3, 2.88, 45.06], [-3.93, 2.88, 45.15], [-2.53, 3.23, 44.11], [-1.69, 6.29, 44.11], [-10.76, 0.63, 43.23], [-4.34, 5.11, 43.23], [-2.11, 4.76, 42.27], [-2.11, 0.99, 42.19], [-1.83, -0.52, 41.25], [-2.4, 2.51, 41.26], [-0.59, 4.38, 40.42], [-3.64, 5.13, 40.41], [-3.93, 2.86, 39.44], [-0.3, 2.88, 39.5], [-2.49, -0.63, 38.48], [-1.73, 2.6, 38.46], [-3.65, 4.4, 37.58], [-0.57, 5.09, 37.61], [-2.1, 1.01, 36.62], [-2.1, 4.77, 36.72], [-1.82, 3.36, 35.7], [-2.36, 6.24, 35.76], [-7.19, 4.6, 54.46], [-0.69, 1.15, 54.46], [-9.38, -2.78, 53.45], [-9.38, 0.99, 53.46], [-9.15, -0.6, 52.58], [-9.6, 2.57, 52.58], [-7.84, 4.42, 51.68], [-0.03, 1.33, 51.68], [-0.3, 6.64, 50.73], [-7.55, 2.87, 50.8], [-9.77, -0.56, 49.77], [-8.97, 2.54, 49.77], [-10.76, -3.14, 48.86], [-7.97, -2.43, 48.86], [-9.37, 0.99, 47.9], [-9.37, -2.78, 47.82], [-9.09, 3.25, 46.88], [-9.66, -1.26, 46.88], [-0.59, 0.62, 46.09], [-7.27, -2.41, 46.09], [-7.55, 2.88, 45.06], [-0.3, 6.65, 45.15], [-9.78, 3.23, 44.11], [-8.95, -1.25, 44.11], [-7.14, 4.4, 43.23], [-0.71, 1.34, 43.23], [-9.37, -2.78, 42.27], [-9.37, 0.99, 42.19], [-9.09, -0.52, 41.25], [-9.66, 2.51, 41.26], [-7.85, 4.39, 40.4], [-0.01, 1.37, 40.42], [-0.3, 6.65, 39.45], [-7.55, 2.88, 39.49], [-9.74, -0.63, 38.47], [-8.99, 2.62, 38.46], [-0.02, 0.63, 37.56], [-7.83, -2.43, 37.52], [-9.4, 0.97, 36.68], [-9.37, -2.81, 36.67], [-9.11, 3.27, 35.69], [-9.7, -1.36, 35.7], [-3.56, 0.83, 54.46], [-7.94, 1.15, 54.46], [-5.75, 0.98, 53.45], [-5.75, 4.76, 53.46], [-5.52, 3.17, 52.58], [-5.98, -1.2, 52.58], [-4.21, 0.65, 51.68], [-7.29, 1.33, 51.68], [-7.56, -0.9, 50.73], [-3.93, -0.9, 50.8], [-6.14, 3.2, 49.77], [-5.34, -1.23, 49.77], [-7.14, 0.63, 48.86], [-4.34, 1.34, 48.86], [-5.74, 4.76, 47.9], [-5.74, 0.99, 47.82], [-5.46, -0.52, 46.88], [-6.03, 2.51, 46.88], [-7.84, 0.62, 46.09], [-3.64, 1.36, 46.09], [-3.93, -0.89, 45.06], [-7.55, -0.89, 45.15], [-6.15, -0.54, 44.11], [-5.32, 2.52, 44.11], [-3.51, 0.63, 43.23], [-7.97, 1.34, 43.23], [-5.74, 0.99, 42.27], [-5.74, 4.76, 42.19], [-5.46, 3.25, 41.25], [-6.03, -1.26, 41.26], [-4.23, 0.62, 40.41], [-7.26, 1.36, 40.4], [-7.55, -0.89, 39.43], [-3.93, -0.9, 39.49], [-6.11, 3.16, 38.46], [-5.37, -1.17, 38.46], [-7.28, 0.7, 37.53], [-4.2, 1.29, 37.54], [-5.71, 4.77, 36.67], [-5.74, 1.0, 36.64], [-5.55, -0.45, 35.64], [-5.91, 2.48, 35.67]], "relaxed_positions_A": [[-6.53, 1.26, 6.98], [-8.7, 2.51, 7.45], [-8.7, 0.0, 9.38], [-6.53, 1.26, 11.22], [-8.71, 2.51, 12.11], [-6.53, 1.26, 13.89], [-8.71, 2.51, 14.75], [-8.71, 0.0, 16.6], [-6.53, 1.26, 18.44], [-8.71, 2.51, 19.31], [-6.53, 1.26, 21.09], [-8.71, 2.51, 21.96], [-8.71, 0.0, 23.8], [-6.53, 1.26, 25.64], [-8.71, 2.51, 26.51], [-6.53, 1.26, 28.29], [-8.72, 2.54, 29.15], [-8.74, 0.02, 30.95], [-6.56, 1.25, 32.75], [-8.62, 2.56, 33.4], [-2.17, 1.26, 6.98], [-4.35, 2.51, 7.45], [-4.35, 0.0, 9.38], [-2.17, 1.26, 11.22], [-4.35, 2.51, 12.11], [-2.18, 1.26, 13.89], [-4.35, 2.51, 14.75], [-4.35, 0.0, 16.6], [-2.18, 1.26, 18.44], [-4.35, 2.51, 19.31], [-2.18, 1.26, 21.09], [-4.35, 2.51, 21.96], [-4.35, 0.0, 23.8], [-2.18, 1.26, 25.64], [-4.35, 2.51, 26.51], [-2.18, 1.26, 28.29], [-4.32, 2.49, 29.17], [-4.33, -0.03, 31.03], [-2.19, 1.22, 33.19], [-4.41, 2.46, 33.52], [-4.35, 5.02, 6.98], [-6.53, -1.26, 7.45], [-6.53, 3.77, 9.38], [-4.35, 5.02, 11.22], [-6.53, -1.26, 12.11], [-4.35, 5.03, 13.89], [-6.53, -1.26, 14.75], [-6.53, 3.77, 16.6], [-4.35, 5.03, 18.44], [-6.53, -1.26, 19.31], [-4.35, 5.03, 21.09], [-6.53, -1.26, 21.96], [-6.53, 3.77, 23.8], [-4.35, 5.03, 25.64], [-6.53, -1.26, 26.51], [-4.35, 5.03, 28.29], [-6.51, -1.24, 29.15], [-6.51, 3.78, 30.95], [-4.4, 4.97, 33.03], [-6.58, -1.22, 33.43], [-8.7, -2.51, 6.98], [-10.88, -1.26, 7.45], [-10.88, 3.77, 9.38], [-8.7, -2.51, 11.22], [0.0, 2.51, 12.11], [-8.71, -2.51, 13.89], [0.0, 2.51, 14.75], [0.0, 0.0, 16.6], [-8.71, -2.51, 18.44], [0.0, 2.51, 19.31], [-8.71, -2.51, 21.09], [0.0, 2.51, 21.96], [0.0, 0.0, 23.8], [-8.71, -2.51, 25.64], [0.0, 2.51, 26.51], [-8.71, -2.51, 28.29], [-0.03, 2.5, 29.17], [-0.01, -0.01, 31.04], [-8.67, -2.49, 32.77], [-10.86, -1.28, 33.51], [-10.88, 1.26, 6.98], [-2.17, 6.28, 7.45], [-2.17, 3.77, 9.38], [-10.88, 1.26, 11.22], [-2.18, 6.28, 12.11], [0.0, 5.03, 13.89], [-2.18, 6.28, 14.75], [-2.18, 3.77, 16.6], [0.0, 5.03, 18.44], [-2.18, 6.28, 19.31], [0.0, 5.03, 21.09], [-2.18, 6.28, 21.96], [-2.18, 3.77, 23.8], [0.0, 5.03, 25.64], [-2.18, 6.28, 26.51], [0.0, 5.03, 28.29], [-2.17, 6.24, 29.19], [-2.17, 3.73, 31.09], [-10.83, 1.25, 33.01], [-2.18, 6.2, 33.4], [-10.82, 0.84, 54.38], [-4.32, 4.93, 54.38], [-2.12, 4.77, 53.37], [-2.13, 1.0, 53.38], [-1.9, -0.58, 52.5], [-2.35, 2.58, 52.5], [-0.58, 4.43, 51.6], [-3.66, 5.11, 51.6], [-3.93, 2.88, 50.65], [-0.3, 2.89, 50.72], [-2.51, -0.55, 49.69], [-1.71, 2.55, 49.69], [-3.51, 4.42, 48.78], [-0.71, 5.12, 48.78], [-2.11, 1.0, 47.82], [-2.11, 4.77, 47.73], [-1.83, 3.26, 46.8], [-2.4, 6.29, 46.8], [-4.21, 4.4, 46.0], [-0.02, 5.14, 46.0], [-0.3, 2.89, 44.98], [-3.93, 2.89, 45.07], [-2.53, 3.24, 44.03], [-1.69, 6.3, 44.02], [-10.76, 0.65, 43.15], [-4.34, 5.12, 43.15], [-2.11, 4.77, 42.19], [-2.11, 1.0, 42.11], [-1.83, -0.51, 41.17], [-2.4, 2.52, 41.17], [-0.57, 4.39, 40.38], [-3.67, 5.15, 40.38], [-3.92, 2.88, 39.36], [-0.3, 2.9, 39.43], [-2.48, -0.66, 38.42], [-1.74, 2.65, 38.4], [-3.66, 4.46, 37.57], [-0.55, 5.08, 37.61], [-2.1, 1.06, 36.48], [-2.1, 4.8, 36.72], [-1.84, 3.41, 35.68], [-2.33, 6.27, 35.75], [-7.19, 4.61, 54.38], [-0.69, 1.16, 54.38], [-9.38, -2.77, 53.37], [-9.38, 1.0, 53.38], [-9.15, -0.58, 52.5], [-9.6, 2.58, 52.5], [-7.84, 4.43, 51.6], [-0.03, 1.34, 51.6], [-0.3, 6.65, 50.65], [-7.55, 2.89, 50.72], [-9.77, -0.55, 49.69], [-8.97, 2.55, 49.69], [-10.76, -3.12, 48.78], [-7.97, -2.42, 48.78], [-9.37, 1.0, 47.82], [-9.37, -2.77, 47.73], [-9.09, 3.26, 46.8], [-9.66, -1.25, 46.8], [-0.59, 0.64, 46.0], [-7.27, -2.39, 46.0], [-7.55, 2.89, 44.98], [-0.3, 6.66, 45.07], [-9.78, 3.24, 44.03], [-8.95, -1.24, 44.02], [-7.14, 4.42, 43.15], [-0.71, 1.35, 43.15], [-9.37, -2.77, 42.19], [-9.37, 1.0, 42.11], [-9.09, -0.51, 41.17], [-9.66, 2.52, 41.17], [-7.82, 4.4, 40.36], [-0.03, 1.39, 40.37], [-0.3, 6.67, 39.37], [-7.55, 2.89, 39.42], [-9.73, -0.64, 38.41], [-9.0, 2.67, 38.4], [-0.04, 0.68, 37.54], [-7.81, -2.45, 37.52], [-9.4, 0.98, 36.59], [-9.37, -2.79, 36.67], [-9.14, 3.3, 35.67], [-9.65, -1.35, 35.68], [-3.56, 0.84, 54.38], [-7.94, 1.16, 54.38], [-5.75, 1.0, 53.37], [-5.75, 4.77, 53.38], [-5.52, 3.19, 52.5], [-5.98, -1.19, 52.5], [-4.21, 0.66, 51.6], [-7.29, 1.34, 51.6], [-7.56, -0.88, 50.65], [-3.93, -0.88, 50.72], [-6.14, 3.22, 49.69], [-5.34, -1.21, 49.69], [-7.14, 0.65, 48.78], [-4.34, 1.35, 48.78], [-5.74, 4.77, 47.82], [-5.74, 1.0, 47.73], [-5.46, -0.51, 46.8], [-6.03, 2.52, 46.8], [-7.84, 0.64, 46.0], [-3.64, 1.37, 46.0], [-3.93, -0.88, 44.98], [-7.55, -0.88, 45.07], [-6.15, -0.53, 44.03], [-5.32, 2.53, 44.02], [-3.51, 0.65, 43.15], [-7.97, 1.35, 43.15], [-5.74, 1.0, 42.19], [-5.74, 4.77, 42.11], [-5.46, 3.26, 41.17], [-6.03, -1.25, 41.17], [-4.2, 0.62, 40.37], [-7.29, 1.38, 40.36], [-7.55, -0.88, 39.35], [-3.93, -0.89, 39.43], [-6.1, 3.13, 38.4], [-5.38, -1.12, 38.4], [-7.29, 0.73, 37.53], [-4.18, 1.29, 37.52], [-5.71, 4.79, 36.56], [-5.74, 1.03, 36.65], [-5.56, -0.41, 35.63], [-5.9, 2.49, 35.66]], "largest_force_eV_per_A": 0.054}, "run_times": ["structure search with the learned potential PET-MAD and D3 (226 atoms): 451 s on 16 vCPUs (Intel Xeon).", "r²SCAN+rVV10 potentials and edges of a bulk crystal in our DFT code, 2 runs (5 to 12 atoms): 6 to 8 s each on 16 vCPUs (AMD EPYC, Intel Xeon).", "HSE06 band edges of a bulk crystal in our DFT code, 2 runs (5 to 12 atoms): 7 to 14 s each on 16 vCPUs (AMD EPYC).", "r²SCAN+rVV10 relaxation of a slab in our DFT code, 3 runs (100 to 226 atoms): 43 to 1,559 s each on 16 vCPUs (AMD EPYC, Intel Xeon).", "r²SCAN+rVV10 single point of a slab in our DFT code, 3 runs (100 to 226 atoms): 63 to 511 s each on 16 vCPUs (Intel Xeon)."]}